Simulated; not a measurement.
{"material": "Im-3m Ra(100) on I4/mmm Ba₄As₂O(001)", "family": "metals on semiconductors and insulators", "design": {"substrate": "Ba4As2O", "film": "Ra", "fit": 1}, "method": "One abrupt interface between two stoichiometric slabs in vacuum, at 0 K, with the film strained to the substrate. Indices are on the axes of each space group's standard setting. Each crystal was relaxed beforehand in r²SCAN+rVV10 in VASP. The learned potential PET-MAD ranked its faces and endings, and with D3 chose the arrangement, and but for magnetic metals and some other magnets set the film's thinning and inner displacements and each slab's far face, which DFT holds as they are. r²SCAN+rVV10 in our DFT code (PAW, 480 eV, dipole correction) relaxed up to 6 Å on each side of the interface, and the same atoms of each slab alone, for up to three pairs of endings. The values are those of the pair with the highest work of separation less the cost of its two cuts, which is the potential's less what the bare slabs gain in DFT. Band edges are those of the unstrained bulk crystals in HSE06, plus any spin–orbit shift from r²SCAN in VASP, lined up by the atoms' potentials in each slab's middle, and followed to the interface along any field there.", "check_against_measurements": {"summary": "The barriers were compared with published measurements on 249 pairs, whatever face was measured and with a pair's two barriers related by its measured gap, and were 0.45 eV off for electrons and 0.53 for holes (root mean square), with the largest misses on wide gaps. Their differences between two substrates under one metal beat predicting none, though for electrons only narrowly without the gaps of over 5 eV, but those between two metals on one substrate didn't: they were 0.44 eV off against 0.38, though 70% of those measured at 0.2 eV or more had the right sign. The works were compared with those of 62 pairs, mostly from liquid drops on ceramics or glass and then raised by 28% (the median by which the solid metals' calculated surface energies exceed their liquids' measured surface tensions), and were 0.76 J/m² too high on average, most of all on nitrides, SiC and diamond, and their differences were worse than predicting none (1.04 against 0.54 J/m²). The dipole is unchecked. Where two metals' barriers were calculated to differ by 0.65 eV or more, the measured difference was typically a third of that, so a ranking of metals is the calculation's, and may not hold in real contacts. The 25 electron barriers that were calculated at 0.6 eV or less, with 1.5 eV or more for holes, were 0.5 eV too low on average. About a fifth of the library was added after this comparison: most of its magnets, ordered alloys and semimetals, every crystal of over 24 atoms, and those with Pr, Nd or a noble gas. Eleven electron barriers with those metals, seven of them Cr's, were then 0.77 eV off, or 0.43 without Cr on BN, which was 2.2 eV too low. Three more were stopped unfinished.", "properties": {"electron barrier": {"bar": "missed, with an error in a change of substrate of 0.63 eV, against a bar of 0.40 and 1.31 for predicting no change", "least_change_taken_as_resolved": "0.65 eV"}, "hole barrier": {"bar": "missed, with an error in a change of substrate of 0.80 eV, against a bar of 0.40 and 1.71 for predicting no change", "least_change_taken_as_resolved": "0.8 eV"}}, "failed": {"a barrier's change between two metals on one substrate": "an error of 0.44 eV, against a bar of 0.40 and 0.38 for predicting no change", "work of separation": "an error in a change of 1.04 J/m², against a bar of 0.45 and 0.54 for predicting no change"}}, "known_limit": "Against measurements of liquid metals on crystals with a gap, this method's works of separation did worse than predicting no change. They are those of ideal, clean faces, and can be many times the measured ones, above all on diamond, SiC and nitrides. Our DFT code often warns that a k-mesh, which is shifted off Γ, lacks the crystal's symmetry. For 107 bulk crystals with that warning, the HSE06 gaps were within 0.1 eV of VASP's. Its effect on the slabs is untested.", "warnings": ["Nothing tests how far the two crystals would react in time, or whether this interface could be grown. Other faces, endings or oxygen contents can give very different values."], "caution": "Some of these results are doubtful; see the notes after them.", "substrate": {"formula": "Ba4As2O", "space_group": "I4/mmm", "lattice_lengths_A": [5.136, 5.136, 17.242], "face": "(001)", "cells_in_the_ending": 1, "outer_planes_before_relaxing": "Ba, As at 0.7 Å", "on_the_relaxed_bare_face": "each element's outermost atom lies at a depth of 0.0 Å for Ba, 0.7 Å for As and 2.6 Å for O", "hse06_gap_eV": 1.13, "r2scan_rvv10_gap_without_spin_orbit_coupling_eV": 0.94, "spin_orbit_coupling_included": true, "bare_ionisation_energy_eV": 3.27, "bare_electron_affinity_eV": 2.14}, "film": {"formula": "Ra", "space_group": "Im-3m", "lattice_lengths_A": [5.197, 5.197, 5.197], "face": "(100)", "cells_in_the_ending": 1, "outer_planes_before_relaxing": "Ra, Ra at 2.6 Å", "note": "The lattice lengths are the unstrained crystal's, and the bare levels the strained film's.", "bare_work_function_eV": 2.36}, "fit": "1 cell of Ra(100) on 1 of Ba₄As₂O(001), with [010] along [010], in 26.4 Å² and 26 atoms; the film is strained by −1.2% and −1.2% in the plane and +2.7% along its normal", "values": {"electron_barrier_eV": -0.38, "hole_barrier_eV": 1.51, "work_of_separation_J_per_m2": 0.71, "shortest_distance_across_A": 3.32, "interface_dipole_eV": 0.59}, "standard_errors": {"electron_barrier_eV": 0.38, "hole_barrier_eV": 0.38, "interface_dipole_eV": 0.38}, "definitions": {"electron_barrier_eV": "The substrate's conduction edge less the Fermi level.", "hole_barrier_eV": "The Fermi level less the substrate's valence edge.", "work_of_separation_J_per_m2": "The energy to part the interface into two relaxed slabs, with the film still strained.", "shortest_distance_across_A": "The shortest distance between an atom of the substrate and one of the film.", "interface_dipole_eV": "How far joining raises the film's levels against the substrate's, from where a common vacuum level puts them.", "standard_errors": "Rough allowances for tied endings, a field in a slab, charge in r²SCAN's bands or a semimetal's gap on the k-mesh. They aren't statistical, and leave out the method's own error."}, "search": ["the learned potential PET-MAD, with D3's dispersion, relaxed 32 placings, and has a work of separation of 0.87 J/m² for this one", "Ba₄As₂O ends, before relaxing and in one cell of its face, in Ba, As at 0.7 Å"], "other_endings": [], "bonding": "shortest distance across 3.32 Å (Ra–As, the film's atom first); contacts within 1.17 times their covalent radii and 0.7 Å of both atoms' shortest: Ra–As 3.8 per nm² at 3.32 Å", "structure": {"cell_A": [[5.136, 0.0, 0.0], [0.0, 5.136, 0.0], [0.0, 0.0, 50.4]], "symbols": "Ba As Ba Ba O As Ba Ba As Ba Ba O As Ba Ba As Ba Ba O As Ba Ra Ra Ra Ra Ra", "substrate_atoms": 21, "positions_from_the_learned_potential_A": [[0.0, 0.01, 6.63], [2.56, 2.57, 7.36], [2.57, 0.0, 9.61], [5.13, 2.57, 9.61], [0.0, 0.0, 9.2], [2.57, 2.57, 12.1], [0.0, 0.0, 12.78], [2.57, 2.57, 15.36], [0.0, 0.0, 16.04], [0.0, 2.57, 18.38], [2.57, 0.0, 18.38], [2.57, 2.57, 18.38], [0.0, 0.0, 20.72], [2.57, 2.57, 21.4], [0.0, 0.0, 23.98], [2.57, 2.57, 24.66], [2.57, 0.0, 27.08], [0.0, 2.56, 27.09], [0.0, 5.14, 27.5], [2.57, 2.57, 29.4], [5.13, 5.13, 30.07], [2.56, 2.53, 43.77], [5.12, 5.09, 40.81], [2.56, 2.51, 38.12], [5.13, 5.1, 35.41], [2.55, 2.55, 32.69]], "relaxed_positions_A": [[0.0, 0.01, 6.63], [2.56, 2.57, 7.36], [2.57, 0.0, 9.61], [5.13, 2.57, 9.61], [0.0, 0.0, 9.2], [2.57, 2.57, 12.1], [0.0, 0.0, 12.78], [2.57, 2.57, 15.36], [0.0, 0.0, 16.04], [0.0, 2.57, 18.38], [2.57, 0.0, 18.38], [2.57, 2.57, 18.38], [0.0, 0.0, 20.72], [2.57, 2.57, 21.4], [0.0, 0.0, 23.98], [2.57, 2.57, 24.66], [2.57, -0.0, 27.1], [0.0, 2.56, 27.1], [-0.0, 5.13, 27.44], [2.57, 2.56, 29.36], [5.13, 5.13, 30.08], [2.56, 2.56, 43.67], [5.13, 5.12, 40.72], [2.56, 2.54, 38.02], [5.13, 5.11, 35.4], [2.56, 2.55, 32.68]], "largest_force_eV_per_A": 0.019}, "notes_on_the_results": {"warnings": ["The Fermi level has reached r²SCAN's own conduction band, whose carriers hold it back, so the barriers are less sure. The edges are read just behind the relaxed atoms.", "A negative barrier's size isn't reliable, since the edges were corrected after the charge had settled, and the k-mesh misses the band's extremum. It means that there is little or no barrier, and that the other is about the gap."]}, "run_times": ["structure search with the learned potential PET-MAD and D3 (26 atoms): 85 s on 16 vCPUs (AMD EPYC).", "r²SCAN+rVV10 potentials and edges of a bulk crystal in our DFT code (7 atoms): 6 s on 16 vCPUs (AMD EPYC).", "HSE06 band edges of a bulk crystal in our DFT code (7 atoms): 10 s on 16 vCPUs (AMD EPYC).", "r²SCAN+rVV10 relaxation of a slab in our DFT code, 2 runs (5 to 26 atoms): 45 to 265 s each on 16 vCPUs (Intel Xeon).", "r²SCAN+rVV10 single point of a slab in our DFT code, 2 runs (5 to 26 atoms): 21 to 384 s each on 16 vCPUs (Intel Xeon).", "r²SCAN+rVV10 relaxation of a slab in our DFT code (21 atoms): 51 s on 16 vCPUs (AMD EPYC).", "r²SCAN+rVV10 single point of a slab in our DFT code (21 atoms): 54 s on 16 vCPUs (Intel Xeon)."]}